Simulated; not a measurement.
{"formula": "Cm2Cl3", "space_group": "C2/m", "property": "effective masses", "method": {"name": "r²SCAN+rVV10 without spin–orbit coupling or phonons, as the bare bands' conductivity masses, averaged over each edge's carriers at 300 K", "program": "The DFT code and BoltzTraP2 26.3.1"}, "notes": ["A carrier's mass is the harmonic mean over directions.", "The distance to the next band is the least at one k-point, among the states within 0.1 eV of the edge.", "The moments are held in their order, which a real crystal may have lost at 300 K. Another order, even of nearly the same energy, can halve or double a heavy mass.", "In reality an actinide's 5f bands are much changed by spin–orbit coupling and by correlation, which are left out, so the figures for any edge that is made of them are only a rough guide.", "Coordinates of k are in the reciprocal axes of the conventional cell.", "The remaining notes are on the crystal's structure and ground state.", "Nearly all the compounds of Cm from which the hull is built are copies of like elements' compounds, so a missing competing phase is likelier than usual.", "r²SCAN+rVV10 can choose the wrong magnetic order, or give one to a crystal that really has none."], "caution": "Some of these results are doubtful; see the notes after them.", "values": {"electron_mass_mₑ": 10, "electron_masses_by_direction_mₑ": {"along b": 5.9, "at 11° from c": 12, "at 11° from the normal to the bc plane": 30}, "electron_density_of_states_mass_mₑ": 12, "effective_density_of_conduction_states_at_300_K_per_cm3": 1.1e+21, "conduction_bottom_at": "near k = (0, 0.43, 0)", "distance_to_the_next_conduction_band_of_its_spin_eV": 0.06, "hole_mass_mₑ": 5.2, "hole_masses_by_direction_mₑ": {"along b": 3.7, "at 5° from a": 3.8, "at 5° from the normal to the ab plane": 22}, "hole_density_of_states_mass_mₑ": 6.2, "effective_density_of_valence_states_at_300_K_per_cm3": 3.9e+20, "valence_top_at": "near k = (0, 0.37, 0.5)", "distance_to_the_next_valence_band_of_its_spin_eV": 0.23}, "structure": {"cell": {"a": 15.283, "b": 3.907, "c": 10.201, "beta": 117.37}, "sites": [["Cm", "4i", 0.0889, 0, 0.4417], ["Cm", "4i", 0.3647, 0, 0.2074], ["Cl", "4i", 0.1582, 0, 0.0132], ["Cl", "4i", 0.2697, 0, 0.382], ["Cl", "4i", 0.4493, 0, 0.7771]], "relaxed_in": "r²SCAN+rVV10", "starting_structure": "a guess, made by putting other elements into another crystal's structure, with its cell estimated from like compounds, by learned potentials and a fit to DFT's volumes"}, "ground_state": {"method": "r²SCAN+rVV10", "program": "dft", "energy_above_hull_meV_per_atom": 40, "magnetic_order": "antiferromagnetic"}, "notes_on_the_results": {"notes": ["The remaining notes are on the crystal's structure and ground state.", "At its size, the gap in r²SCAN+rVV10 is typically 20 to 40% too narrow, by our tests, and can be under half the real one."], "on_the_method": {"known_error": "We have no test on magnets or on bands as narrow as its electrons' and holes', whose masses depend strongly on the functional, and whose real carriers often hop as small polarons."}}, "run_times": {"this_property": ["r²SCAN+rVV10 single point with band energies, 6 runs (10 atoms, 144 k-points, spin-polarised): from 66 s (bands at 2 k-points) to 3.3 min (bands at 320 k-points) on 16 vCPUs (Intel Xeon), summing to 15 min.", "BoltzTraP2, band interpolation and Boltzmann transport (10 atoms, 22 bands, 338 irreducible k-points): 10 s on 4 vCPUs (Intel Xeon).", "Together these used 4.0 vCPU-hours."]}}